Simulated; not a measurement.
{"reaction": "SiHCl3 + Al(C2H5)3 → SiCl3CH2CH3 + AlH(C2H5)2", "what": "Exchange of ligands in the gas: H on Si changes places with C2H5 on the Al of Al(C2H5)3.", "about": "One reaction of two uncharged molecules in the gas. The first is a precursor for atomic layer or chemical vapour deposition, a fragment of one or the product of its earlier exchanges, and the other a co-reactant, etchant, by-product or radical that it may meet. Such reactions run where doses overlap, and are only analogues of those on a surface. The reaction was listed by rule, so the same pair may react faster in another way, and its molecules may never have been made. Each is taken as a monomer, though some, such as BH3 and many of Al's, dimerise. Formulas show which atoms are joined, and no multiple bonds.", "method": {"program": "PySCF 2.15.1, in Gaussian basis sets with density fitting. Elements beyond Kr have scalar-relativistic core potentials, and lighter ones no relativity.", "search": "The learned potential OrbMol-v2 searched each molecule's shapes, conformers and spins. It sought the path from random guesses with the bonds half made, and by drawing the free molecules together, and followed each saddle down on both sides. Isomers of one complex are taken to interconvert freely.", "structures": "The lowest few forms of each molecule and the lowest path's saddles were relaxed in ωB97X-D3(BJ), in def2-TZVP with def2-SVP on C and H. So were that path's intermediates, and the reactants' complex and the deepest one where the potential binds them by over 34 kJ/mol, in one whole spin. That functional also gave the harmonic vibrations (by finite differences), the dipoles, the Mayer bond orders and the Hirshfeld charges, whose free atoms are spherical, spin-restricted Hartree–Fock ones.", "energies": "Single points on those structures in def2-TZVPD, with no counterpoise correction. ωB97M-V is the main method, and each molecule has the spin that is lowest in it. Open shells are unrestricted, and so is a singlet saddle, pair's complex or molecule with a partly filled d shell, where ωB97X-D3(BJ) finds that lower. Those states were tested for stability only in that functional, from which the others start. The d⁰ molecules of Cr, Ru and Os were tested too, unless a doubt says otherwise, but are taken as open shells only where all four functionals prefer that by 8 kJ/mol or more, since exact exchange favours it. Other singlet molecules are restricted and untested. r²SCAN has no exact exchange, and usually puts barriers too low. Spin–orbit coupling is left out, but for the levels of free O, OH and halogen atoms, which are from separate first-order PBE0 runs in our DFT code.", "CCSD(T)": "On restricted Hartree–Fock orbitals with a frozen core, in def2-TZVPP, plus MP2's change on going to def2-QZVPP. It isn't extrapolated to a complete basis. Transition metals' outer s and p shells, and the d shells of Ga to Br and In to I, are correlated in these valence bases with no counterpoise correction, which overbinds their saddles and complexes (by up to 26 kJ/mol, or 39%, in a few tests in MP2).", "thermal_terms": "Ideal gases at 1 bar, of rigid rotors with unscaled harmonic vibrations, each in one conformer. The entropy of modes under about 100 cm⁻¹ is damped by Grimme's formula. All the methods share these terms.", "rates": "Transition-state theory from the free reactants over each saddle, with Eckart's tunnelling. That is in series with their meeting, as hard spheres 5 Å across, and with the products' parting, by detailed balance with such a meeting (or for a single product, with its falling apart at kT/h). They're forward rates, in the limit of high pressure, with any complex in a steady state. An error of 10 kJ/mol changes one eightfold at 300 °C. The shared entropies' error can be tenfold too, and isn't in the spread."}, "known_errors": ["Against measurements on small molecules, ωB97M-V missed three of our five marks. Its reaction enthalpies are off by 7 kJ/mol on average (8%) in 27 cases with no transition metal, which passed, and by 20 (24%) in 14 with one, which missed. Its 16 rates of abstraction are off threefold on average, which passed. Its 12 other rates are off twentyfold, and their changes between like cases by 106%, which missed. The worst are its only two of transition metals: Ti(NMe2)4 with NH3 is ten million times too slow, for no known reason, and Fe(CO)4 with H2, which changes spin, 20,000 times too fast. Its 20 activation energies are off by 7 kJ/mol (42%), which missed. In that order CCSD(T), which lacks that Ti case, is off by 6%, 16%, elevenfold, eightfold and 21%. Four more cases have no calculated rate. Nearly all the rates are of silanes and germanes, and none is of Mo, W, Ru, Rh or Ir, nor of an exchange between centres, a silylation, an addition to an oxo or a transfer of O.", "In 47 random cases with a rate, most of them small, a separate search from other random starts gave one over ten times higher in 1 (2%), by 300,000 times, and over ten times lower in 2.", "DFT refines only the potential's lowest saddle for a stage, unless that fails. "], "molecules": {"SiHCl3": {"spin": "singlet", "reacting_bonds": ["Si–H 1.47 Å, order 0.94"], "charges_e": ["Si +0.35"], "dipole_D": 0.83, "symmetry_number": 3}, "Al(C2H5)3": {"spin": "singlet", "reacting_bonds": ["Al–C 1.96 Å, order 1.03"], "charges_e": ["Al +0.57"], "dipole_D": 0.0, "symmetry_number": 3}, "SiCl3CH2CH3": {"spin": "singlet", "reacting_bonds": ["Si–C 1.84 Å, order 1.13"], "charges_e": ["Si +0.36"], "dipole_D": 2.16, "symmetry_number": 1}, "AlH(C2H5)2": {"spin": "singlet", "reacting_bonds": ["Al–H 1.60 Å, order 0.95"], "charges_e": ["Al +0.54"], "dipole_D": 0.71, "symmetry_number": 1}}, "reaction_enthalpy_at_298_K_kJ_mol": {"ωB97M-V": -29.7, "PW6B95-D3(BJ)": -27.7, "PBE0-D3(BJ)": -29.5, "r²SCAN-D4": -27.7, "CCSD(T)": -27.1, "range": "2.6 kJ/mol, 9% of their mean size", "signs": "agree"}, "of_which_zero_point_kJ_mol": -1.3, "reaction_entropy_at_298_K_J_mol_K": 8.6, "ωB97M-V_reaction_free_energy_at_1_bar_kJ_mol": {"100 °C": -33.2, "200 °C": -34.6, "300 °C": -36.0, "400 °C": -37.5}, "paths": [{"whole_spin": "singlet", "tries": 208, "path": "The lowest found. A lower one may exist.", "stages": [{"saddle_between": "the reactants' complex and the products' complex, by descents in DFT", "imaginary_mode_cm-1": "58i", "enthalpy_over_the_free_reactants_at_298_K_kJ_mol": {"ωB97M-V": 70.3, "PW6B95-D3(BJ)": 56.7, "PBE0-D3(BJ)": 54.7, "r²SCAN-D4": 60.6, "range": "15.6 kJ/mol, 26% of their mean size", "signs": "agree"}, "of_which_zero_point_kJ_mol": 10.9, "entropy_at_298_K_J_mol_K": -205.4, "parting": ["Si–H 1.59 Å, order 0.54", "Al–C 2.11 Å, order 0.49"], "forming": ["Si–C 2.15 Å, order 0.64", "Al–H 1.73 Å, order 0.38"], "other_bonds_between_the_two": ["Si–Al 2.53 Å, order 0.34"], "charge_on_the_first_reactants_atoms_e": -0.17, "structure_Å": "Cl 0.00 0.00 0.00; Si 1.45 1.27 0.71; H 2.56 1.19 -0.42; Cl 0.94 2.23 2.49; Cl 2.76 -0.08 1.66; Al 2.60 2.86 -0.89; C 3.86 3.60 0.40; H 4.01 4.67 0.19; H 3.46 3.55 1.42; C 5.20 2.84 0.33; H 5.95 3.26 1.01; H 5.63 2.87 -0.69; H 5.07 1.78 0.59; C 2.64 2.84 -2.84; H 3.70 2.93 -3.16; H 2.15 3.76 -3.21; C 2.00 1.60 -3.47; H 0.95 1.47 -3.17; H 2.01 1.64 -4.58; H 2.52 0.67 -3.18; C 0.56 2.94 -0.32; H 0.31 2.71 -1.38; H -0.34 2.63 0.22; C 0.72 4.46 -0.09; H -0.22 4.98 -0.32; H 0.99 4.66 0.95; H 1.48 4.94 -0.73"}], "lowest_complexes_found": [{"what": "the products' complex", "enthalpy_over_the_free_reactants_at_298_K_kJ_mol": {"ωB97M-V": -60.3, "PW6B95-D3(BJ)": -61.2, "PBE0-D3(BJ)": -60.3, "r²SCAN-D4": -55.8, "range": "5.4 kJ/mol, 9% of their mean size", "signs": "agree"}, "entropy_at_298_K_J_mol_K": -175.2, "parting": ["Si–H 4.83 Å, order 0.00", "Al–C 4.60 Å, order 0.00"], "forming": ["Si–C 1.84 Å, order 1.15", "Al–H 1.60 Å, order 0.95"], "other_bonds_between_the_two": ["Cl–Al 2.65 Å, order 0.25"], "charge_on_the_first_reactants_atoms_e": 0.05}, {"what": "the reactants' complex", "enthalpy_over_the_free_reactants_at_298_K_kJ_mol": {"ωB97M-V": -24.6, "PW6B95-D3(BJ)": -27.4, "PBE0-D3(BJ)": -24.2, "r²SCAN-D4": -20.9, "range": "6.5 kJ/mol, 27% of their mean size", "signs": "agree"}, "entropy_at_298_K_J_mol_K": -165.2, "parting": ["Si–H 1.46 Å, order 0.93", "Al–C 1.97 Å, order 1.05"], "forming": ["Si–C 3.66 Å, order 0.00", "Al–H 3.26 Å, order 0.00"], "other_bonds_between_the_two": ["Cl–Al 2.70 Å, order 0.21"], "charge_on_the_first_reactants_atoms_e": 0.19}]}], "rates": {"°C": [100, 200, 300, 400], "log10_rate_constant_cm3_per_molecule_and_s": {"ωB97M-V": [-27.0, -24.7, -23.2, -22.1], "PW6B95-D3(BJ)": [-25.1, -23.2, -21.9, -21.0], "PBE0-D3(BJ)": [-24.8, -23.0, -21.8, -20.9], "r²SCAN-D4": [-25.6, -23.6, -22.3, -21.3], "range": [2.2, 1.7, 1.4, 1.2]}, "ωB97M-V_log10_chance_per_collision": [-17.4, -15.2, -13.7, -12.7], "ωB97M-V_limited_at_300_°C_by": "a saddle", "ωB97M-V_tunnelling_factor_at_the_highest_saddle": [1.0, 1.0, 1.0, 1.0]}, "run_times": ["search over shapes, conformers and spins, with the learned potential OrbMol-v2, 4 runs (5 to 22 atoms): 15 to 98 s each on 4 vCPUs (AMD EPYC).", "ωB97X-D3(BJ) relaxations and vibrations, and single points in four functionals, in PySCF, 3 runs (5 to 22 atoms): 83 to 856 s each on 8 vCPUs (AMD EPYC, Intel Xeon).", "ωB97X-D3(BJ) relaxations and vibrations, and single points in four functionals, in PySCF (16 atoms): 481 s on 4 vCPUs (Intel Xeon).", "search for a reaction's path, with the learned potential OrbMol-v2, 2 runs (27 atoms): 1,439 to 1,553 s each on 16 vCPUs (AMD EPYC).", "ωB97X-D3(BJ) saddle search and vibrations, and single points in four functionals, in PySCF (27 atoms): 5,617 s on 16 vCPUs (Intel Xeon).", "ωB97X-D3(BJ) relaxation of a complex, its vibrations, and single points in four functionals, in PySCF, 2 runs (27 atoms): 2,694 to 2,867 s each on 16 vCPUs (AMD EPYC, Intel Xeon).", "CCSD(T) in a triple-zeta basis, and MP2 in that and a quadruple-zeta one, in PySCF (5 atoms): 143 s on 4 vCPUs (AMD EPYC).", "CCSD(T) in a triple-zeta basis, and MP2 in that and a quadruple-zeta one, in PySCF (22 atoms): 1,993 s on 32 vCPUs (AMD EPYC).", "CCSD(T) in a triple-zeta basis, and MP2 in that and a quadruple-zeta one, in PySCF, 2 runs (11 to 16 atoms): 647 to 678 s each on 16 vCPUs (AMD EPYC)."]}